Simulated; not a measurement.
{"formula": "AcGeF7", "space_group": "P2_1/m", "property": "Bader charges", "method": {"name": "r²SCAN, with Bader's analysis of the density", "program": "our DFT code", "known_error": "In our tests on over 100 crystals, our DFT code's and VASP's mean charges of an element differed by 0.01 e in the median, and by about 0.3 e at most, in perchlorates, where our DFT code's match a calculation with all the electrons."}, "notes": ["Sites are numbered by element in the order of the structure's list, and are given only where an element's atoms differ by 0.05 e or more.", "A Bader charge is not an oxidation state: in a salt it's usually smaller, and in an alloy it also counts how the atoms share the space.", "Our own script averages the atoms' charges, and gives any maximum of the density on a bond between two like atoms of a non-metal or metalloid to those atoms.", "The values leave out spin–orbit coupling.", "The remaining notes are on the crystal's structure and ground state.", "The gap of a halide in r²SCAN is typically 25 to 35% too narrow, by our tests."], "values": {"mean_charges_e": {"Ac": 2.56, "Ge": 2.84, "F": -0.77}, "charges_of_unlike_sites_e": {"F1": -0.76, "F2": -0.77, "F3": -0.83, "F4": -0.76, "F5": -0.76}, "mean_basin_volumes_Å3": {"Ac": 20.7, "Ge": 5.3, "F": 14.9}}, "structure": {"cell": {"a": 6.552, "b": 5.141, "c": 8.306, "beta": 101.94}, "sites": [["Ac", "2e", 0.1679, 0.25, 0.1834], ["Ge", "2e", 0.3026, 0.25, 0.7155], ["F", "2e", 0.2628, 0.25, 0.495], ["F", "2e", 0.3421, 0.25, 0.9379], ["F", "2e", 0.8911, 0.25, 0.9313], ["F", "4f", 0.1054, 0.0058, 0.7062], ["F", "4f", 0.4983, 0.5082, 0.2734]], "relaxed_in": "r²SCAN", "starting_structure": "a guess, made by putting other elements into another crystal's structure, and relaxing or resizing it with learned potentials"}, "ground_state": {"method": "r²SCAN", "program": "our DFT code", "energy_above_hull_meV_per_atom": 0, "magnetic_order": "none"}, "notes_on_the_results": {"notes": ["The basins leave out 5% of the cell, where the density is under 0.001 electrons per bohr³.", "The remaining notes are on the crystal's structure and ground state.", "The crystal's relaxation began in space group P2_1 with 18 atoms in the primitive cell, and ended within 0.03 Å of the higher symmetry of space group P2_1/m."]}, "run_times": {"this_property": ["Our DFT code, r²SCAN single point with Bader charges (18 atoms, 150 k-points): 15 s on 16 vCPUs (Intel Xeon)."]}}